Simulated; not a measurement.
{"formula": "Zr4GaGe", "space_group": "I422", "property": "Bader charges", "method": {"name": "r²SCAN, with Bader's analysis of the density", "program": "our DFT code", "known_error": "In our tests on over 100 crystals, our DFT code's and VASP's mean charges of an element differed by 0.01 e in the median, and by about 0.3 e at most, in perchlorates, where our DFT code's match a calculation with all the electrons."}, "notes": ["A Bader charge is not an oxidation state: in a salt it's usually smaller, and in an alloy it also counts how the atoms share the space.", "Our own script averages the atoms' charges, and gives any maximum of the density on a bond between two like atoms of a non-metal or metalloid to those atoms.", "Electrons between the atoms, as in an electride, count as an atom's unless the density has a maximum there."], "caution": "The crystal's structure or ground state is in some doubt; see the notes after the results.", "structure": {"cell": {"a": 6.689, "c": 5.413}, "sites": [["Zr", "8j", 0.1549, 0.6549, 0.25], ["Ga", "2a", 0, 0, 0], ["Ge", "2b", 0, 0, 0.5]], "relaxed_in": "r²SCAN", "starting_structure": "a guess, made by putting other elements into another crystal's structure, and relaxing or resizing it with learned potentials"}, "values": {"mean_charges_e": {"Zr": 0.79, "Ga": -1.45, "Ge": -1.7}, "mean_basin_volumes_Å3": {"Zr": 19.1, "Ga": 21.6, "Ge": 23.3}}, "ground_state": {"method": "r²SCAN", "program": "our DFT code", "energy_above_hull_meV_per_atom": 0, "magnetic_order": "none"}, "notes_on_the_results": {"notes": ["The remaining notes are on the crystal's structure and ground state.", "Learned potentials relaxed some other structures of this formula and put them higher, and DFT didn't calculate them, so one may still be lower."]}, "run_times": {"this_property": ["Our DFT code, r²SCAN single point with Bader charges (6 atoms, 9×9×9 k-mesh): 23 s on 4 vCPUs (AMD EPYC)."]}}